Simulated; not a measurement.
{"material": "P6₃/mmc Ta₂GaC(0001) on I-42d MgGeAs₂(110)", "family": "metals on semiconductors and insulators", "design": {"substrate": "MgGeAs2", "film": "Ta2GaC", "fit": 1}, "method": "One abrupt interface between two stoichiometric slabs in vacuum, at 0 K, with the film strained to the substrate. Indices are on the axes of each space group's standard setting. Each crystal was relaxed beforehand in r²SCAN+rVV10 in VASP. The learned potential PET-MAD ranked its faces and endings, and with D3 chose the arrangement, and but for magnetic metals and some other magnets set the film's thinning and inner displacements and each slab's far face, which DFT holds as they are. r²SCAN+rVV10 in our DFT code (PAW, 480 eV, dipole correction) relaxed up to 6 Å on each side of the interface, and the same atoms of each slab alone, for up to three pairs of endings. The values are those of the pair with the highest work of separation less the cost of its two cuts, which is the potential's less what the bare slabs gain in DFT. Band edges are those of the unstrained bulk crystals in HSE06, plus any spin–orbit shift from r²SCAN in VASP, lined up by the atoms' potentials in each slab's middle, and followed to the interface along any field there.", "check_against_measurements": {"summary": "The barriers were compared with published measurements on 249 pairs, whatever face was measured and with a pair's two barriers related by its measured gap, and were 0.45 eV off for electrons and 0.53 for holes (root mean square), with the largest misses on wide gaps. Their differences between two substrates under one metal beat predicting none, though for electrons only narrowly without the gaps of over 5 eV, but those between two metals on one substrate didn't: they were 0.44 eV off against 0.38, though 70% of those measured at 0.2 eV or more had the right sign. The works were compared with those of 62 pairs, mostly from liquid drops on ceramics or glass and then raised by 28% (the median by which the solid metals' calculated surface energies exceed their liquids' measured surface tensions), and were 0.76 J/m² too high on average, most of all on nitrides, SiC and diamond, and their differences were worse than predicting none (1.04 against 0.54 J/m²). The dipole is unchecked. Where two metals' barriers were calculated to differ by 0.65 eV or more, the measured difference was typically a third of that, so a ranking of metals is the calculation's, and may not hold in real contacts. The 25 electron barriers that were calculated at 0.6 eV or less, with 1.5 eV or more for holes, were 0.5 eV too low on average. About a fifth of the library was added after this comparison: most of its magnets, ordered alloys and semimetals, every crystal of over 24 atoms, and those with Pr, Nd or a noble gas. Eleven electron barriers with those metals, seven of them Cr's, were then 0.77 eV off, or 0.43 without Cr on BN, which was 2.2 eV too low. Three more were stopped unfinished.", "properties": {"electron barrier": {"bar": "missed, with an error in a change of substrate of 0.63 eV, against a bar of 0.40 and 1.31 for predicting no change", "least_change_taken_as_resolved": "0.65 eV"}, "hole barrier": {"bar": "missed, with an error in a change of substrate of 0.80 eV, against a bar of 0.40 and 1.71 for predicting no change", "least_change_taken_as_resolved": "0.8 eV"}}, "failed": {"a barrier's change between two metals on one substrate": "an error of 0.44 eV, against a bar of 0.40 and 0.38 for predicting no change", "work of separation": "an error in a change of 1.04 J/m², against a bar of 0.45 and 0.54 for predicting no change"}}, "known_limit": "Against measurements of liquid metals on crystals with a gap, this method's works of separation did worse than predicting no change. They are those of ideal, clean faces, and can be many times the measured ones, above all on diamond, SiC and nitrides. Our DFT code often warns that a k-mesh, which is shifted off Γ, lacks the crystal's symmetry. For 107 bulk crystals with that warning, the HSE06 gaps were within 0.1 eV of VASP's. Its effect on the slabs is untested.", "warnings": ["Nothing tests how far the two crystals would react in time, or whether this interface could be grown. Other faces, endings or oxygen contents can give very different values."], "caution": "Some of these results are doubtful; see the notes after them.", "substrate": {"formula": "MgGeAs2", "space_group": "I-42d", "lattice_lengths_A": [5.944, 5.944, 11.071], "face": "(110)", "cells_in_the_ending": 1, "outer_planes_before_relaxing": "MgGeAs₂, MgGeAs₂ at 2.2 Å", "on_the_relaxed_bare_face": "each element's outermost atom lies at a depth of 0.0 Å for As, 0.8 Å for Mg and 0.9 Å for Ge", "hse06_gap_eV": 1.51, "r2scan_rvv10_gap_without_spin_orbit_coupling_eV": 1.25, "spin_orbit_coupling_included": true, "bare_ionisation_energy_eV": 5.35, "bare_electron_affinity_eV": 3.84}, "film": {"formula": "Ta2GaC", "space_group": "P6_3/mmc", "lattice_lengths_A": [3.097, 3.097, 13.534], "face": "(0001)", "cells_in_the_ending": 1, "outer_planes_before_relaxing": "Ta, C at 1.2 Å, Ta at 2.5 Å", "on_the_relaxed_bare_face": "each element's outermost atom lies at a depth of 0.0 Å for Ta, 1.2 Å for C and 4.5 Å for Ga", "note": "The lattice lengths are the unstrained crystal's, and the bare levels the strained film's.", "bare_work_function_eV": 4.98}, "fit": "11 cells of Ta₂GaC(0001) on 2 of MgGeAs₂(110), with [5-4-10] along [1-10], in 93.1 Å² and 176 atoms; the film is strained by +4.2% and −2.2% in the plane and −0.9% along its normal", "values": {"electron_barrier_eV": 0.6, "hole_barrier_eV": 0.91, "work_of_separation_J_per_m2": 3.05, "shortest_distance_across_A": 2.55, "interface_dipole_eV": 0.54}, "standard_errors": {}, "definitions": {"electron_barrier_eV": "The substrate's conduction edge less the Fermi level.", "hole_barrier_eV": "The Fermi level less the substrate's valence edge.", "work_of_separation_J_per_m2": "The energy to part the interface into two relaxed slabs, with the film still strained.", "shortest_distance_across_A": "The shortest distance between an atom of the substrate and one of the film.", "interface_dipole_eV": "How far joining raises the film's levels against the substrate's, from where a common vacuum level puts them."}, "search": ["the learned potential PET-MAD, with D3's dispersion, relaxed 64 placings of 2 pairs of endings, and has a work of separation of 3.11 J/m² for this one", "MgGeAs₂ ends, before relaxing and in one cell of its face, in MgGeAs₂, MgGeAs₂ at 2.2 Å", "Ta₂GaC ends, before relaxing and in one cell of its face, in Ta, C at 1.2 Å, Ta at 2.5 Å"], "other_endings": [], "bonding": "shortest distance across 2.55 Å (Ta–Ge, the film's atom first); contacts within 1.17 times their covalent radii and 0.7 Å of both atoms' shortest: Ta–Ge 6.4 per nm² at 2.55–3.25 Å, Ta–As 12.9 per nm² at 2.55–2.76 Å, Ta–Mg 5.4 per nm² at 2.92–3.08 Å", "structure": {"cell_A": [[5.084, 6.695, 0.0], [-8.817, 6.695, 0.0], [0.0, 0.0, 48.0]], "symbols": "As Mg Ge As As Mg Ge As As Mg Ge As As Mg Ge As As Mg Ge As As Mg Ge As As Mg Ge As As Mg Ge As As Mg Ge As As Mg Ge As As Mg Ge As As Mg Ge As As Mg Ge As As Mg Ge As As Mg Ge As As Mg Ge As As Mg Ge As As Mg Ge As As Mg Ge As As Mg Ge As As Mg Ge As As Mg Ge As Ga Ta C Ta Ga Ta C Ta Ga Ta C Ta Ga Ta C Ta Ga Ta C Ta Ga Ta C Ta Ga Ta C Ta Ga Ta C Ta Ga Ta C Ta Ga Ta C Ta Ga Ta C Ta Ga Ta C Ta Ga Ta C Ta Ga Ta C Ta Ga Ta C Ta Ga Ta C Ta Ga Ta C Ta Ga Ta C Ta Ga Ta C Ta Ga Ta C Ta Ga Ta C Ta Ga Ta C Ta", "substrate_atoms": 88, "positions_from_the_learned_potential_A": [[-6.35, 7.33, 6.52], [-6.0, 9.78, 7.3], [-1.38, 6.54, 7.39], [-3.6, 10.88, 6.89], [-2.93, 7.57, 8.9], [1.56, 6.7, 8.92], [-0.91, 3.31, 9.01], [1.39, 4.11, 9.18], [-3.94, 10.78, 11.03], [-1.88, 6.69, 11.15], [-6.25, 10.05, 11.16], [-6.37, 7.61, 11.22], [1.5, 4.27, 13.14], [-0.93, 3.35, 13.25], [1.61, 6.7, 13.25], [-3.03, 7.45, 13.35], [-6.51, 7.45, 15.25], [-6.28, 10.04, 15.35], [-1.87, 6.7, 15.35], [-3.84, 10.96, 15.45], [-2.91, 7.61, 17.35], [1.61, 6.7, 17.45], [-0.93, 3.35, 17.45], [1.38, 4.1, 17.55], [-3.96, 10.8, 19.45], [-1.87, 6.7, 19.55], [-6.28, 10.04, 19.55], [-6.38, 7.61, 19.66], [1.5, 4.27, 21.55], [-0.93, 3.35, 21.65], [1.61, 6.7, 21.65], [-3.03, 7.45, 21.76], [-6.56, 7.5, 23.6], [2.54, 3.39, 23.77], [-1.83, 6.65, 23.72], [-3.8, 10.86, 23.96], [-2.8, 7.59, 25.72], [1.49, 6.83, 25.89], [-0.91, 3.11, 25.86], [1.22, 4.24, 25.89], [-3.18, 10.28, 28.23], [-8.36, 6.54, 27.78], [1.66, 4.48, 28.19], [-6.0, 8.23, 28.21], [0.6, 7.33, 6.52], [0.95, 9.78, 7.3], [-8.33, 6.54, 7.39], [-1.73, 4.19, 6.89], [-1.06, 0.88, 8.9], [-5.39, 6.7, 8.92], [-2.78, 10.01, 9.01], [-0.48, 10.81, 9.18], [-2.07, 4.09, 11.03], [5.07, 6.69, 11.15], [-4.39, 3.35, 11.16], [0.58, 7.61, 11.22], [-5.45, 4.27, 13.14], [-2.8, 10.04, 13.25], [-5.34, 6.7, 13.25], [3.92, 7.45, 13.35], [0.44, 7.45, 15.25], [0.68, 10.04, 15.35], [-3.73, 13.39, 15.35], [-1.97, 4.27, 15.45], [-1.04, 0.92, 17.35], [-5.34, 6.7, 17.45], [-2.8, 10.04, 17.45], [-0.49, 10.8, 17.55], [-2.1, 4.1, 19.45], [-3.73, 13.39, 19.55], [0.68, 10.04, 19.55], [0.57, 7.61, 19.66], [-5.45, 4.27, 21.55], [-2.8, 10.04, 21.65], [-5.34, 6.7, 21.65], [3.92, 7.45, 21.76], [0.43, 7.52, 23.63], [-4.43, 3.42, 23.77], [-3.72, 13.28, 23.68], [-1.98, 4.19, 23.93], [4.14, 7.36, 25.74], [-5.37, 7.12, 25.87], [-2.53, 10.02, 25.89], [-5.48, 4.46, 25.94], [-1.59, 2.75, 28.27], [-2.31, 6.25, 27.86], [-4.76, 4.39, 28.2], [0.43, 7.45, 28.23], [-7.66, 8.16, 41.48], [-0.68, 1.26, 39.37], [-8.45, 6.53, 38.14], [-7.64, 8.15, 36.9], [-0.6, 1.2, 34.77], [-7.67, 8.16, 32.66], [-8.46, 6.52, 31.46], [-0.7, 1.25, 30.21], [0.94, 4.51, 41.48], [-0.89, 4.31, 39.37], [0.15, 2.88, 38.14], [0.96, 4.49, 36.9], [-0.82, 4.25, 34.77], [0.95, 4.51, 32.65], [0.14, 2.88, 31.38], [-0.85, 4.32, 30.16], [3.59, 6.33, 41.48], [1.76, 6.13, 39.37], [2.8, 4.7, 38.14], [3.61, 6.32, 36.9], [1.83, 6.07, 34.77], [3.59, 6.34, 32.64], [2.79, 4.7, 31.45], [1.76, 6.12, 30.2], [-1.93, 5.72, 41.48], [-3.76, 5.52, 39.37], [-2.72, 4.09, 38.14], [-1.9, 5.71, 36.9], [-3.68, 5.47, 34.77], [-1.89, 5.71, 32.64], [-2.71, 4.1, 31.35], [-3.76, 5.55, 30.25], [0.72, 7.55, 41.48], [-1.11, 7.35, 39.37], [-0.07, 5.92, 38.14], [0.75, 7.54, 36.9], [-1.03, 7.29, 34.77], [0.77, 7.57, 32.63], [-0.05, 5.95, 31.4], [-1.13, 7.35, 30.26], [-1.71, 2.68, 41.48], [1.54, 9.18, 39.37], [2.58, 7.75, 38.14], [-1.69, 2.67, 36.9], [1.62, 9.12, 34.77], [-1.7, 2.69, 32.62], [2.57, 7.79, 31.36], [1.51, 9.17, 30.03], [-4.79, 6.94, 41.48], [-6.63, 6.74, 39.37], [-5.59, 5.31, 38.14], [-4.77, 6.93, 36.9], [-6.55, 6.68, 34.77], [-4.76, 6.92, 32.67], [-5.58, 5.3, 31.44], [-6.63, 6.74, 30.24], [-2.14, 8.77, 41.48], [-3.98, 8.57, 39.37], [-2.94, 7.14, 38.14], [-2.12, 8.75, 36.9], [-3.9, 8.51, 34.77], [-2.12, 8.77, 32.64], [-2.96, 7.16, 31.47], [-4.0, 8.58, 30.1], [-4.58, 3.9, 41.48], [-1.33, 10.39, 39.37], [-0.29, 8.96, 38.14], [-4.55, 3.88, 36.9], [-1.25, 10.33, 34.77], [-4.53, 3.87, 32.63], [-0.29, 8.99, 31.38], [-1.36, 10.41, 30.18], [-5.01, 9.98, 41.48], [1.97, 3.09, 39.37], [-5.8, 8.35, 38.14], [-4.99, 9.97, 36.9], [2.05, 3.03, 34.77], [-4.98, 9.97, 32.64], [-5.8, 8.32, 31.48], [2.01, 3.05, 30.25], [-2.36, 11.81, 41.48], [-4.19, 11.61, 39.37], [-3.15, 10.18, 38.14], [-2.34, 11.8, 36.9], [-4.12, 11.55, 34.77], [-2.34, 11.79, 32.65], [-3.19, 10.18, 31.43], [-4.21, 11.64, 30.18]], "relaxed_positions_A": [[-6.35, 7.33, 6.52], [-6.0, 9.78, 7.3], [-1.38, 6.54, 7.39], [-3.6, 10.88, 6.89], [-2.93, 7.57, 8.9], [1.56, 6.7, 8.92], [-0.91, 3.31, 9.01], [1.39, 4.11, 9.18], [-3.94, 10.78, 11.03], [-1.88, 6.69, 11.15], [-6.25, 10.05, 11.16], [-6.37, 7.61, 11.22], [1.5, 4.27, 13.14], [-0.93, 3.35, 13.25], [1.61, 6.7, 13.25], [-3.03, 7.45, 13.35], [-6.51, 7.45, 15.25], [-6.28, 10.04, 15.35], [-1.87, 6.7, 15.35], [-3.84, 10.96, 15.45], [-2.91, 7.61, 17.35], [1.61, 6.7, 17.45], [-0.93, 3.35, 17.45], [1.38, 4.1, 17.55], [-3.96, 10.8, 19.45], [-1.87, 6.7, 19.55], [-6.28, 10.04, 19.55], [-6.38, 7.61, 19.66], [1.5, 4.27, 21.55], [-0.93, 3.35, 21.65], [1.61, 6.7, 21.65], [-3.03, 7.45, 21.76], [-6.55, 7.49, 23.62], [2.53, 3.4, 23.81], [-1.86, 6.65, 23.72], [-3.79, 10.85, 23.95], [-2.8, 7.57, 25.74], [1.47, 6.88, 25.89], [-0.94, 3.16, 25.86], [1.19, 4.29, 25.91], [-3.15, 10.29, 28.29], [-8.54, 6.69, 27.84], [1.63, 4.48, 28.22], [-5.93, 8.21, 28.25], [0.6, 7.33, 6.52], [0.95, 9.78, 7.3], [-8.33, 6.54, 7.39], [-1.73, 4.19, 6.89], [-1.06, 0.88, 8.9], [-5.39, 6.7, 8.92], [-2.78, 10.01, 9.01], [-0.48, 10.81, 9.18], [-2.07, 4.09, 11.03], [5.07, 6.69, 11.15], [-4.39, 3.35, 11.16], [0.58, 7.61, 11.22], [-5.45, 4.27, 13.14], [-2.8, 10.04, 13.25], [-5.34, 6.7, 13.25], [3.92, 7.45, 13.35], [0.44, 7.45, 15.25], [0.68, 10.04, 15.35], [-3.73, 13.39, 15.35], [-1.97, 4.27, 15.45], [-1.04, 0.92, 17.35], [-5.34, 6.7, 17.45], [-2.8, 10.04, 17.45], [-0.49, 10.8, 17.55], [-2.1, 4.1, 19.45], [-3.73, 13.39, 19.55], [0.68, 10.04, 19.55], [0.57, 7.61, 19.66], [-5.45, 4.27, 21.55], [-2.8, 10.04, 21.65], [-5.34, 6.7, 21.65], [3.92, 7.45, 21.76], [0.41, 7.52, 23.6], [-4.41, 3.41, 23.75], [-3.72, 13.27, 23.69], [-1.97, 4.21, 23.88], [4.1, 7.41, 25.69], [-5.37, 7.02, 25.9], [-2.53, 10.02, 25.91], [-5.44, 4.38, 25.95], [-1.6, 2.83, 28.31], [-2.19, 6.16, 27.84], [-4.75, 4.34, 28.24], [0.48, 7.51, 28.26], [-7.67, 8.19, 41.53], [-0.69, 1.3, 39.42], [-8.47, 6.56, 38.19], [-7.65, 8.18, 36.95], [-0.61, 1.24, 34.82], [-7.66, 8.17, 32.73], [-8.47, 6.56, 31.52], [-0.7, 1.28, 30.3], [0.93, 4.54, 41.53], [-0.91, 4.34, 39.42], [0.13, 2.91, 38.19], [0.95, 4.53, 36.95], [-0.83, 4.28, 34.82], [0.95, 4.53, 32.69], [0.15, 2.9, 31.46], [-0.9, 4.32, 30.26], [3.58, 6.37, 41.53], [1.74, 6.17, 39.42], [2.78, 4.74, 38.19], [3.6, 6.35, 36.95], [1.82, 6.11, 34.82], [3.59, 6.34, 32.7], [2.79, 4.72, 31.47], [1.77, 6.15, 30.23], [-1.94, 5.76, 41.53], [-3.77, 5.56, 39.42], [-2.73, 4.13, 38.19], [-1.92, 5.75, 36.95], [-3.7, 5.5, 34.82], [-1.9, 5.74, 32.7], [-2.74, 4.13, 31.42], [-3.75, 5.58, 30.26], [0.71, 7.58, 41.53], [-1.12, 7.38, 39.42], [-0.08, 5.95, 38.19], [0.73, 7.57, 36.95], [-1.05, 7.33, 34.82], [0.76, 7.58, 32.67], [-0.06, 5.96, 31.44], [-1.14, 7.36, 30.28], [-1.72, 2.71, 41.53], [1.53, 9.21, 39.42], [2.57, 7.78, 38.19], [-1.7, 2.7, 36.95], [1.6, 9.15, 34.82], [-1.71, 2.7, 32.69], [2.57, 7.79, 31.44], [1.52, 9.16, 30.12], [-4.81, 6.98, 41.53], [-6.64, 6.78, 39.42], [-5.6, 5.35, 38.19], [-4.78, 6.96, 36.95], [-6.56, 6.72, 34.82], [-4.76, 6.94, 32.7], [-5.58, 5.33, 31.47], [-6.65, 6.78, 30.28], [-2.16, 8.8, 41.53], [-3.99, 8.6, 39.42], [-2.95, 7.17, 38.19], [-2.13, 8.79, 36.95], [-3.91, 8.54, 34.82], [-2.12, 8.78, 32.68], [-2.96, 7.18, 31.48], [-3.98, 8.61, 30.17], [-4.59, 3.93, 41.53], [-1.34, 10.43, 39.42], [-0.3, 9.0, 38.19], [-4.57, 3.92, 36.95], [-1.26, 10.37, 34.82], [-4.54, 3.88, 32.65], [-0.3, 9.0, 31.4], [-1.37, 10.47, 30.24], [-5.02, 10.02, 41.53], [1.96, 3.12, 39.42], [-5.82, 8.39, 38.19], [-5.0, 10.01, 36.95], [2.04, 3.07, 34.82], [-4.98, 9.99, 32.7], [-5.8, 8.34, 31.51], [2.0, 3.07, 30.31], [-2.37, 11.84, 41.53], [-4.21, 11.65, 39.42], [-3.17, 10.21, 38.19], [-2.35, 11.83, 36.95], [-4.13, 11.59, 34.82], [-2.33, 11.81, 32.7], [-3.19, 10.21, 31.47], [-4.19, 11.67, 30.24]], "largest_force_eV_per_A": 0.018}, "notes_on_the_results": {"warnings": ["The joined cell has rearranged, moving an atom of Ge in MgGeAs₂ by 1.5 Å, and another search could end elsewhere.", "The crystals have begun to react or mix, and the values include that. These atoms have lost at least half of their shortest bonds to their own crystal, and are bonded to the other: 2 Ge of MgGeAs₂ (from As to Ta) and 1 As of MgGeAs₂ (from Ge to Ta)."]}, "run_times": ["structure search with the learned potential PET-MAD and D3 (176 atoms): 473 s on 16 vCPUs (AMD EPYC).", "r²SCAN+rVV10 potentials and edges of a bulk crystal in our DFT code (8 atoms): 6 s on 16 vCPUs (AMD EPYC).", "HSE06 band edges of a bulk crystal in our DFT code (8 atoms): 21 s on 16 vCPUs (AMD EPYC).", "r²SCAN+rVV10 relaxation of a slab in our DFT code, 3 runs (88 to 176 atoms): 91 to 928 s each on 16 vCPUs (AMD EPYC, Intel Xeon).", "r²SCAN+rVV10 single point of a slab in our DFT code (176 atoms): 486 s on 60 vCPUs (AMD EPYC).", "r²SCAN+rVV10 single point of a slab in our DFT code, 2 runs (88 atoms): 36 to 154 s each on 16 vCPUs (AMD EPYC)."]}